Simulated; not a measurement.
{"material": "P6/mmm NbAu₂(11-20) on Fm-3m MgSe(100)", "family": "metals on semiconductors and insulators", "design": {"substrate": "MgSe", "film": "NbAu2", "fit": 1}, "method": "One abrupt interface between two stoichiometric slabs in vacuum, at 0 K, with the film strained to the substrate. Indices are on the axes of each space group's standard setting. Each crystal was relaxed beforehand in r²SCAN+rVV10 in VASP. The learned potential PET-MAD ranked its faces and endings, and with D3 chose the arrangement, and but for magnetic metals and some other magnets set the film's thinning and inner displacements and each slab's far face, which DFT holds as they are. r²SCAN+rVV10 in our DFT code (PAW, 480 eV, dipole correction) relaxed up to 6 Å on each side of the interface, and the same atoms of each slab alone, for up to three pairs of endings. The values are those of the pair with the highest work of separation less the cost of its two cuts, which is the potential's less what the bare slabs gain in DFT. Band edges are those of the unstrained bulk crystals in HSE06, plus any spin–orbit shift from r²SCAN in VASP, lined up by the atoms' potentials in each slab's middle, and followed to the interface along any field there.", "check_against_measurements": {"summary": "The barriers were compared with published measurements on 249 pairs, whatever face was measured and with a pair's two barriers related by its measured gap, and were 0.45 eV off for electrons and 0.53 for holes (root mean square), with the largest misses on wide gaps. Their differences between two substrates under one metal beat predicting none, though for electrons only narrowly without the gaps of over 5 eV, but those between two metals on one substrate didn't: they were 0.44 eV off against 0.38, though 70% of those measured at 0.2 eV or more had the right sign. The works were compared with those of 62 pairs, mostly from liquid drops on ceramics or glass and then raised by 28% (the median by which the solid metals' calculated surface energies exceed their liquids' measured surface tensions), and were 0.76 J/m² too high on average, most of all on nitrides, SiC and diamond, and their differences were worse than predicting none (1.04 against 0.54 J/m²). The dipole is unchecked. Where two metals' barriers were calculated to differ by 0.65 eV or more, the measured difference was typically a third of that, so a ranking of metals is the calculation's, and may not hold in real contacts. The 25 electron barriers that were calculated at 0.6 eV or less, with 1.5 eV or more for holes, were 0.5 eV too low on average. About a fifth of the library was added after this comparison: most of its magnets, ordered alloys and semimetals, every crystal of over 24 atoms, and those with Pr, Nd or a noble gas. Eleven electron barriers with those metals, seven of them Cr's, were then 0.77 eV off, or 0.43 without Cr on BN, which was 2.2 eV too low. Three more were stopped unfinished.", "properties": {"electron barrier": {"bar": "missed, with an error in a change of substrate of 0.63 eV, against a bar of 0.40 and 1.31 for predicting no change", "least_change_taken_as_resolved": "0.65 eV"}, "hole barrier": {"bar": "missed, with an error in a change of substrate of 0.80 eV, against a bar of 0.40 and 1.71 for predicting no change", "least_change_taken_as_resolved": "0.8 eV"}}, "failed": {"a barrier's change between two metals on one substrate": "an error of 0.44 eV, against a bar of 0.40 and 0.38 for predicting no change", "work of separation": "an error in a change of 1.04 J/m², against a bar of 0.45 and 0.54 for predicting no change"}}, "known_limit": "Against measurements of liquid metals on crystals with a gap, this method's works of separation did worse than predicting no change. They are those of ideal, clean faces, and can be many times the measured ones, above all on diamond, SiC and nitrides. Our DFT code often warns that a k-mesh, which is shifted off Γ, lacks the crystal's symmetry. For 107 bulk crystals with that warning, the HSE06 gaps were within 0.1 eV of VASP's. Its effect on the slabs is untested.", "warnings": ["Nothing tests how far the two crystals would react in time, or whether this interface could be grown. Other faces, endings or oxygen contents can give very different values."], "substrate": {"formula": "MgSe", "space_group": "Fm-3m", "lattice_lengths_A": [5.451, 5.451, 5.451], "face": "(100)", "cells_in_the_ending": 1, "outer_planes_before_relaxing": "MgSe, MgSe at 2.7 Å", "on_the_relaxed_bare_face": "each element's outermost atom lies at a depth of 0.0 Å for Se and 0.2 Å for Mg", "hse06_gap_eV": 2.54, "r2scan_rvv10_gap_without_spin_orbit_coupling_eV": 2.47, "spin_orbit_coupling_included": true, "bare_ionisation_energy_eV": 5.5, "bare_electron_affinity_eV": 2.96}, "film": {"formula": "NbAu2", "space_group": "P6/mmm", "lattice_lengths_A": [4.65, 4.65, 2.733], "face": "(11-20)", "cells_in_the_ending": 1, "outer_planes_before_relaxing": "NbAu₂, NbAu₂ at 2.3 Å", "on_the_relaxed_bare_face": "each element's outermost atom lies at a depth of 0.0 Å for Au and 0.3 Å for Nb", "note": "The lattice lengths are the unstrained crystal's, and the bare levels the strained film's.", "bare_work_function_eV": 5.09}, "fit": "2 cells of NbAu₂(11-20) on 3 of MgSe(100), with [0001] along [001], in 44.6 Å² and 72 atoms; the film is strained by +1.5% and −0.3% in the plane and −0.5% along its normal", "values": {"electron_barrier_eV": 0.01, "hole_barrier_eV": 2.53, "work_of_separation_J_per_m2": 1.34, "shortest_distance_across_A": 2.74, "interface_dipole_eV": 2.12}, "standard_errors": {}, "definitions": {"electron_barrier_eV": "The substrate's conduction edge less the Fermi level.", "hole_barrier_eV": "The Fermi level less the substrate's valence edge.", "work_of_separation_J_per_m2": "The energy to part the interface into two relaxed slabs, with the film still strained.", "shortest_distance_across_A": "The shortest distance between an atom of the substrate and one of the film.", "interface_dipole_eV": "How far joining raises the film's levels against the substrate's, from where a common vacuum level puts them."}, "search": ["the learned potential PET-MAD, with D3's dispersion, relaxed 32 placings, and has a work of separation of 1.48 J/m² for this one", "MgSe ends, before relaxing and in one cell of its face, in MgSe, MgSe at 2.7 Å", "NbAu₂ ends, before relaxing and in one cell of its face, in NbAu₂, NbAu₂ at 2.3 Å"], "other_endings": [], "bonding": "shortest distance across 2.74 Å (Au–Se, the film's atom first); contacts within 1.17 times their covalent radii and 0.7 Å of both atoms' shortest: Au–Se 4.5 per nm² at 2.74–2.75 Å, Au–Mg 9.0 per nm² at 2.76–2.80 Å, Nb–Se 9.0 per nm² at 2.98–2.99 Å, Nb–Mg 9.0 per nm² at 3.23–3.24 Å", "structure": {"cell_A": [[3.854, 3.854, 0.0], [-7.709, 3.854, 0.0], [0.0, 0.0, 43.2]], "symbols": "Mg Se Mg Se Mg Se Mg Se Mg Se Mg Se Mg Se Mg Se Mg Se Mg Se Mg Se Mg Se Mg Se Mg Se Mg Se Mg Se Mg Se Mg Se Mg Se Mg Se Mg Se Nb Au Au Nb Au Au Nb Au Au Nb Au Au Nb Au Au Nb Au Au Nb Au Au Nb Au Au Nb Au Au Nb Au Au", "substrate_atoms": 42, "positions_from_the_learned_potential_A": [[-3.85, 7.71, 7.68], [-1.92, 5.77, 7.47], [-1.93, 5.78, 10.21], [-3.86, 7.71, 10.31], [-3.85, 7.71, 13.0], [-1.93, 5.78, 13.0], [-1.93, 5.78, 15.73], [-3.85, 7.71, 15.73], [-3.85, 7.71, 18.45], [-1.93, 5.78, 18.45], [-1.93, 5.78, 21.09], [-0.04, 0.04, 21.26], [-3.85, 3.85, 23.94], [-1.93, 5.78, 23.7], [0.01, 3.85, 7.68], [-5.78, 5.77, 7.47], [1.93, 1.93, 10.21], [-0.0, 3.85, 10.31], [0.0, 3.85, 13.0], [-5.78, 5.78, 13.0], [-5.78, 5.78, 15.73], [0.0, 3.85, 15.73], [0.0, 3.85, 18.45], [-5.78, 5.78, 18.45], [-5.78, 5.78, 21.08], [0.04, 3.82, 21.26], [-3.77, 7.63, 23.91], [1.84, 2.02, 24.14], [-3.85, 3.85, 7.68], [-1.92, 1.92, 7.47], [-1.93, 1.93, 10.21], [-3.86, 3.85, 10.31], [-3.85, 3.85, 13.0], [-1.93, 1.93, 13.0], [-1.93, 1.93, 15.73], [-3.85, 3.85, 15.73], [-3.85, 3.85, 18.45], [-1.93, 1.93, 18.45], [-1.93, 1.93, 21.08], [-3.85, 3.85, 21.24], [-0.08, 3.93, 23.91], [-1.84, 1.84, 24.15], [0.01, 1.93, 35.42], [-2.82, 2.83, 35.73], [-4.87, 4.89, 35.73], [-2.89, 4.82, 33.4], [-5.77, 5.78, 33.28], [-1.92, 1.93, 33.28], [0.0, 1.93, 31.0], [-2.89, 2.9, 31.0], [-4.8, 4.81, 31.0], [-2.88, 4.82, 28.69], [1.93, 1.94, 28.72], [-1.91, 1.92, 28.71], [1.93, 3.86, 26.4], [-2.89, 2.91, 26.44], [-4.8, 4.81, 26.44], [1.93, 3.86, 35.42], [-0.89, 4.76, 35.73], [-2.94, 6.82, 35.73], [-4.82, 2.89, 33.4], [-7.7, 3.85, 33.28], [0.0, 3.86, 33.28], [1.93, 3.85, 31.0], [-0.96, 4.82, 31.0], [-2.88, 6.74, 31.0], [-4.82, 2.89, 28.69], [-0.02, 0.03, 28.73], [0.04, 3.83, 28.74], [0.01, 1.93, 26.4], [-0.89, 4.76, 26.41], [-2.93, 6.8, 26.41]], "relaxed_positions_A": [[-3.85, 7.71, 7.68], [-1.92, 5.77, 7.47], [-1.93, 5.78, 10.21], [-3.86, 7.71, 10.31], [-3.85, 7.71, 13.0], [-1.93, 5.78, 13.0], [-1.93, 5.78, 15.73], [-3.85, 7.71, 15.73], [-3.85, 7.71, 18.45], [-1.93, 5.78, 18.45], [-1.93, 5.78, 21.08], [-0.04, 0.04, 21.21], [-3.86, 3.85, 23.98], [-1.93, 5.78, 23.62], [0.01, 3.85, 7.68], [-5.78, 5.77, 7.47], [1.93, 1.93, 10.21], [-0.0, 3.85, 10.31], [0.0, 3.85, 13.0], [-5.78, 5.78, 13.0], [-5.78, 5.78, 15.73], [0.0, 3.85, 15.73], [0.0, 3.85, 18.45], [-5.78, 5.78, 18.45], [-5.78, 5.78, 21.18], [0.04, 3.82, 21.21], [-3.75, 7.61, 23.96], [1.85, 2.01, 24.14], [-3.85, 3.85, 7.68], [-1.92, 1.92, 7.47], [-1.93, 1.93, 10.21], [-3.86, 3.85, 10.31], [-3.85, 3.85, 13.0], [-1.93, 1.93, 13.0], [-1.93, 1.93, 15.73], [-3.85, 3.85, 15.73], [-3.85, 3.85, 18.45], [-1.93, 1.93, 18.45], [-1.93, 1.93, 21.18], [-3.85, 3.86, 21.18], [-0.11, 3.95, 23.96], [-1.85, 1.84, 24.14], [0.0, 1.93, 35.47], [-2.82, 2.83, 35.78], [-4.87, 4.89, 35.78], [-2.89, 4.82, 33.45], [-5.77, 5.78, 33.33], [-1.92, 1.93, 33.33], [0.0, 1.93, 31.05], [-2.89, 2.9, 31.05], [-4.81, 4.81, 31.05], [-2.87, 4.84, 28.74], [1.93, 1.91, 28.73], [-1.93, 1.94, 28.73], [1.93, 3.85, 26.48], [-2.9, 2.91, 26.43], [-4.8, 4.8, 26.43], [1.93, 3.86, 35.47], [-0.89, 4.76, 35.78], [-2.95, 6.82, 35.78], [-4.82, 2.89, 33.45], [-7.7, 3.85, 33.33], [0.0, 3.86, 33.33], [1.93, 3.85, 31.05], [-0.97, 4.82, 31.05], [-2.88, 6.74, 31.05], [-4.83, 2.87, 28.74], [-0.04, 0.03, 28.78], [0.04, 3.83, 28.78], [0.0, 1.93, 26.49], [-0.92, 4.78, 26.46], [-2.93, 6.79, 26.46]], "largest_force_eV_per_A": 0.047}, "run_times": ["structure search with the learned potential PET-MAD and D3 (72 atoms): 106 s on 16 vCPUs (AMD EPYC).", "r²SCAN+rVV10 potentials and edges of a bulk crystal in our DFT code (2 atoms): 5 s on 16 vCPUs (AMD EPYC).", "HSE06 band edges of a bulk crystal in our DFT code (2 atoms): 6 s on 16 vCPUs (AMD EPYC).", "r²SCAN+rVV10 relaxation of a slab in our DFT code, 3 runs (30 to 72 atoms): 45 to 159 s each on 16 vCPUs (Intel Xeon).", "r²SCAN+rVV10 single point of a slab in our DFT code, 3 runs (30 to 72 atoms): 51 to 189 s each on 16 vCPUs (AMD EPYC, Intel Xeon)."]}